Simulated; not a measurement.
{"material": "Pm-3m TiIr₃(110) on Pbam Ca₂SnO₄(101)", "family": "metals on semiconductors and insulators", "design": {"substrate": "Ca2SnO4", "film": "TiIr3", "fit": 1}, "method": "One abrupt interface between two stoichiometric slabs in vacuum, at 0 K, with the film strained to the substrate. Indices are on the axes of each space group's standard setting. Each crystal was relaxed beforehand in r²SCAN+rVV10 in VASP. The learned potential PET-MAD ranked its faces and endings, and with D3 chose the arrangement, and but for magnetic metals and some other magnets set the film's thinning and inner displacements and each slab's far face, which DFT holds as they are. r²SCAN+rVV10 in our DFT code (PAW, 480 eV, dipole correction) relaxed up to 6 Å on each side of the interface, and the same atoms of each slab alone, for up to three pairs of endings. The values are those of the pair with the highest work of separation less the cost of its two cuts, which is the potential's less what the bare slabs gain in DFT. Band edges are those of the unstrained bulk crystals in HSE06, plus any spin–orbit shift from r²SCAN in VASP, lined up by the atoms' potentials in each slab's middle, and followed to the interface along any field there.", "check_against_measurements": {"summary": "The barriers were compared with published measurements on 249 pairs, whatever face was measured and with a pair's two barriers related by its measured gap, and were 0.45 eV off for electrons and 0.53 for holes (root mean square), with the largest misses on wide gaps. Their differences between two substrates under one metal beat predicting none, though for electrons only narrowly without the gaps of over 5 eV, but those between two metals on one substrate didn't: they were 0.44 eV off against 0.38, though 70% of those measured at 0.2 eV or more had the right sign. The works were compared with those of 62 pairs, mostly from liquid drops on ceramics or glass and then raised by 28% (the median by which the solid metals' calculated surface energies exceed their liquids' measured surface tensions), and were 0.76 J/m² too high on average, most of all on nitrides, SiC and diamond, and their differences were worse than predicting none (1.04 against 0.54 J/m²). The dipole is unchecked. Where two metals' barriers were calculated to differ by 0.65 eV or more, the measured difference was typically a third of that, so a ranking of metals is the calculation's, and may not hold in real contacts. The 25 electron barriers that were calculated at 0.6 eV or less, with 1.5 eV or more for holes, were 0.5 eV too low on average. About a fifth of the library was added after this comparison: most of its magnets, ordered alloys and semimetals, every crystal of over 24 atoms, and those with Pr, Nd or a noble gas. Eleven electron barriers with those metals, seven of them Cr's, were then 0.77 eV off, or 0.43 without Cr on BN, which was 2.2 eV too low. Three more were stopped unfinished.", "properties": {"electron barrier": {"bar": "missed, with an error in a change of substrate of 0.63 eV, against a bar of 0.40 and 1.31 for predicting no change", "least_change_taken_as_resolved": "0.65 eV"}, "hole barrier": {"bar": "missed, with an error in a change of substrate of 0.80 eV, against a bar of 0.40 and 1.71 for predicting no change", "least_change_taken_as_resolved": "0.8 eV"}}, "failed": {"a barrier's change between two metals on one substrate": "an error of 0.44 eV, against a bar of 0.40 and 0.38 for predicting no change", "work of separation": "an error in a change of 1.04 J/m², against a bar of 0.45 and 0.54 for predicting no change"}}, "known_limit": "Against measurements of liquid metals on crystals with a gap, this method's works of separation did worse than predicting no change. They are those of ideal, clean faces, and can be many times the measured ones, above all on diamond, SiC and nitrides.", "warnings": ["Nothing tests how far the two crystals would react in time, or whether this interface could be grown. Other faces, endings or oxygen contents can give very different values."], "caution": "Some of these results are doubtful; see the notes after them.", "substrate": {"formula": "Ca2SnO4", "space_group": "Pbam", "lattice_lengths_A": [5.748, 9.68, 3.268], "face": "(101)", "cells_in_the_ending": 1, "outer_planes_before_relaxing": "O, CaO at 0.5 Å, CaSn at 0.9 Å, O₂ at 1.3 Å (the cut goes through a plane of O₃, and leaves it partly filled, with O)", "on_the_relaxed_bare_face": "each element's outermost atom lies at a depth of 0.0 Å for O, 0.2 Å for Ca and 0.6 Å for Sn", "hse06_gap_eV": 4.47, "r2scan_rvv10_gap_without_spin_orbit_coupling_eV": 3.46, "spin_orbit_coupling_included": true, "bare_ionisation_energy_eV": 6.29, "bare_electron_affinity_eV": 1.82}, "film": {"formula": "TiIr3", "space_group": "Pm-3m", "lattice_lengths_A": [3.841, 3.841, 3.841], "face": "(110)", "cells_in_the_ending": 1, "outer_planes_before_relaxing": "TiIr, Ir₂ at 1.4 Å, TiIr at 2.7 Å", "on_the_relaxed_bare_face": "each element's outermost atom lies at a depth of 0.0 Å for Ir and 0.0 Å for Ti", "note": "The lattice lengths are the unstrained crystal's, and the bare levels the strained film's.", "bare_work_function_eV": 4.32}, "fit": "3 cells of TiIr₃(110) on 1 of Ca₂SnO₄(101), with [1-11] along [10-1], in 64.0 Å² and 151 atoms; the film is strained by +2.9% and −0.6% in the plane and −0.5% along its normal", "values": {"electron_barrier_eV": 1.78, "hole_barrier_eV": 2.69, "work_of_separation_J_per_m2": 2.07, "shortest_distance_across_A": 1.85, "interface_dipole_eV": 0.72}, "standard_errors": {}, "definitions": {"electron_barrier_eV": "The substrate's conduction edge less the Fermi level.", "hole_barrier_eV": "The Fermi level less the substrate's valence edge.", "work_of_separation_J_per_m2": "The energy to part the interface into two relaxed slabs, with the film still strained.", "shortest_distance_across_A": "The shortest distance between an atom of the substrate and one of the film.", "interface_dipole_eV": "How far joining raises the film's levels against the substrate's, from where a common vacuum level puts them."}, "search": ["the learned potential PET-MAD, with D3's dispersion, relaxed 32 placings of 2 pairs of endings, and has a work of separation of 2.39 J/m² for this one", "Ca₂SnO₄ ends, before relaxing and in one cell of its face, in O, CaO at 0.5 Å, CaSn at 0.9 Å, O₂ at 1.3 Å (the cut goes through a plane of O₃, and leaves it partly filled, with O)", "TiIr₃ ends, before relaxing and in one cell of its face, in TiIr, Ir₂ at 1.4 Å, TiIr at 2.7 Å"], "other_endings": ["in the same DFT with TiIr₃ ending in Ir₂, TiIr at 1.4 Å, Ir₂ at 2.7 Å, which ranks 0.27 J/m² behind: electron barrier 1.23 eV, hole barrier 3.25 eV, dipole +1.72 eV and work of separation 1.80 J/m², with a bare work function of 4.76 eV for TiIr₃ and Ir–O nearest across (its joined cell's furthest atom, of O, moved 0.78 Å)"], "bonding": "shortest distance across 1.85 Å (Ti–O, the film's atom first); contacts within 1.17 times their covalent radii and 0.7 Å of both atoms' shortest: Ti–O 4.7 per nm² at 1.85–1.97 Å, Ir–O 1.6 per nm² at 2.02 Å, Ir–Sn 4.7 per nm² at 2.69–3.18 Å, Ir–Ca 6.2 per nm² at 2.87–3.56 Å", "structure": {"cell_A": [[6.612, 0.0, 0.0], [0.0, 9.68, 0.0], [0.0, 0.0, 44.8]], "symbols": "O O Ca Sn Ca O O O O Ca Sn Ca O O O O Ca Sn Ca O O O O Ca Sn Ca O O O O Ca Sn Ca O O O O Ca Sn Ca O O O O Ca Sn Ca O O O O Ca Sn Ca O O O O Ca Sn Ca O O O O Ca Sn Ca O O O O Ca Sn Ca O O O O Ca Sn Ca O O O O Ca Sn Ca O O Ir Ir Ti Ir Ir Ir Ti Ir Ir Ir Ti Ir Ir Ir Ti Ir Ir Ir Ti Ir Ir Ir Ti Ir Ir Ir Ti Ir Ir Ir Ti Ir Ir Ir Ti Ir Ir Ir Ti Ir Ir Ir Ti Ir Ir Ir Ti Ir Ir Ir Ti Ir Ir Ir Ti Ir Ir Ir Ti Ir", "substrate_atoms": 91, "positions_from_the_learned_potential_A": [[1.82, 4.42, 6.79], [5.6, 3.1, 6.79], [2.65, 6.39, 7.01], [6.51, 4.74, 7.34], [3.4, 2.91, 7.24], [0.43, 6.71, 7.45], [4.24, 0.36, 7.95], [4.54, 5.5, 7.94], [1.66, 1.76, 8.23], [5.3, 7.93, 8.35], [2.44, 0.05, 8.8], [6.0, 1.69, 8.59], [2.93, 7.76, 8.86], [0.11, 4.41, 9.38], [0.43, 9.14, 9.38], [4.08, 3.01, 9.55], [1.09, 6.63, 9.81], [4.74, 4.87, 9.98], [1.83, 3.11, 10.17], [5.44, 6.75, 10.39], [2.65, 0.42, 10.8], [2.83, 5.35, 10.78], [0.0, 1.85, 10.98], [3.62, 7.9, 11.24], [0.64, 9.67, 11.43], [4.36, 1.8, 11.57], [1.34, 7.8, 11.82], [5.1, 4.36, 12.05], [5.33, 9.21, 12.18], [2.47, 2.97, 12.44], [6.11, 6.6, 12.63], [3.15, 4.84, 12.83], [0.2, 3.08, 13.03], [3.84, 6.71, 13.21], [0.98, 0.48, 13.47], [1.21, 5.32, 13.6], [4.97, 1.87, 13.86], [2.0, 7.92, 14.05], [5.65, 0.0, 14.25], [2.7, 1.76, 14.45], [6.34, 7.81, 14.64], [3.48, 4.36, 14.89], [3.71, 9.21, 15.02], [0.86, 2.97, 15.28], [4.5, 6.6, 15.47], [1.54, 4.84, 15.67], [5.2, 3.08, 15.87], [2.22, 6.71, 16.06], [5.98, 0.48, 16.31], [6.21, 5.32, 16.44], [3.35, 1.87, 16.7], [0.38, 7.92, 16.89], [4.04, 0.0, 17.09], [1.08, 1.76, 17.29], [4.72, 7.81, 17.48], [1.87, 4.36, 17.73], [2.1, 9.21, 17.86], [5.85, 2.97, 18.12], [2.88, 6.6, 18.31], [6.54, 4.84, 18.51], [3.58, 3.08, 18.71], [0.61, 6.71, 18.9], [4.36, 0.48, 19.15], [4.57, 5.29, 19.27], [1.78, 1.94, 19.56], [5.37, 7.99, 19.7], [2.35, 0.02, 19.9], [6.11, 1.68, 20.15], [3.08, 7.85, 20.34], [0.26, 4.4, 20.6], [0.45, 9.27, 20.37], [4.29, 2.95, 21.02], [1.21, 6.7, 21.13], [4.91, 4.88, 21.3], [2.02, 3.07, 21.5], [5.51, 6.79, 21.71], [2.81, 0.63, 22.1], [2.96, 5.24, 22.14], [0.21, 1.83, 22.51], [3.63, 8.13, 22.53], [1.2, 0.3, 23.48], [4.57, 1.77, 23.04], [1.34, 8.06, 23.01], [5.28, 4.43, 23.31], [5.27, 9.32, 24.06], [2.83, 2.97, 24.12], [6.18, 6.93, 23.84], [3.43, 4.99, 24.19], [0.47, 3.4, 24.19], [3.92, 6.93, 24.37], [1.32, 5.48, 24.44], [3.23, 0.32, 38.01], [0.94, 8.36, 38.01], [5.39, 9.17, 36.78], [0.98, 1.11, 36.8], [0.98, 8.36, 35.42], [3.18, 0.32, 35.42], [0.98, 1.11, 34.09], [5.39, 9.18, 34.07], [3.18, 0.3, 32.73], [0.98, 8.37, 32.73], [5.39, 9.18, 31.38], [0.98, 1.11, 31.38], [0.98, 8.37, 30.01], [3.19, 0.31, 30.02], [0.98, 1.08, 28.78], [5.4, 9.18, 28.69], [3.18, 0.27, 27.32], [1.0, 8.32, 27.28], [5.36, 9.32, 25.89], [0.99, 1.02, 26.04], [5.44, 6.77, 38.01], [3.14, 5.13, 38.01], [0.98, 5.94, 36.78], [3.18, 7.56, 36.8], [3.18, 5.13, 35.42], [5.39, 6.77, 35.42], [3.18, 7.56, 34.09], [0.98, 5.95, 34.07], [5.39, 6.76, 32.73], [3.18, 5.14, 32.73], [0.98, 5.95, 31.38], [3.18, 7.56, 31.38], [3.18, 5.15, 30.02], [5.38, 6.77, 30.02], [3.18, 7.55, 28.71], [0.96, 5.94, 28.76], [5.37, 6.81, 27.29], [3.14, 5.17, 27.3], [0.97, 5.82, 26.23], [3.18, 7.69, 26.08], [1.03, 3.54, 38.01], [5.35, 1.9, 38.01], [3.19, 2.72, 36.78], [5.39, 4.33, 36.8], [5.39, 1.91, 35.42], [0.98, 3.54, 35.42], [5.39, 4.33, 34.09], [3.18, 2.72, 34.07], [0.98, 3.53, 32.73], [5.39, 1.92, 32.73], [3.18, 2.72, 31.38], [5.39, 4.34, 31.38], [5.4, 1.92, 30.0], [0.99, 3.52, 30.03], [5.39, 4.36, 28.75], [3.2, 2.74, 28.68], [0.97, 3.43, 27.31], [5.4, 1.87, 27.22], [3.1, 2.6, 26.03], [5.3, 4.28, 26.24]], "relaxed_positions_A": [[1.82, 4.42, 6.79], [5.6, 3.1, 6.79], [2.65, 6.39, 7.01], [6.51, 4.74, 7.34], [3.4, 2.91, 7.24], [0.43, 6.71, 7.45], [4.24, 0.36, 7.95], [4.54, 5.5, 7.94], [1.66, 1.76, 8.23], [5.3, 7.93, 8.35], [2.44, 0.05, 8.8], [6.0, 1.69, 8.59], [2.93, 7.76, 8.86], [0.11, 4.41, 9.38], [0.43, 9.14, 9.38], [4.08, 3.01, 9.55], [1.09, 6.63, 9.81], [4.74, 4.87, 9.98], [1.83, 3.11, 10.17], [5.44, 6.75, 10.39], [2.65, 0.42, 10.8], [2.83, 5.35, 10.78], [0.0, 1.85, 10.98], [3.62, 7.9, 11.24], [0.64, 9.67, 11.43], [4.36, 1.8, 11.57], [1.34, 7.8, 11.82], [5.1, 4.36, 12.05], [5.33, 9.21, 12.18], [2.47, 2.97, 12.44], [6.11, 6.6, 12.63], [3.15, 4.84, 12.83], [0.2, 3.08, 13.03], [3.84, 6.71, 13.21], [0.98, 0.48, 13.47], [1.21, 5.32, 13.6], [4.97, 1.87, 13.86], [2.0, 7.92, 14.05], [5.65, 0.0, 14.25], [2.7, 1.76, 14.45], [6.34, 7.81, 14.64], [3.48, 4.36, 14.89], [3.71, 9.21, 15.02], [0.86, 2.97, 15.28], [4.5, 6.6, 15.47], [1.54, 4.84, 15.67], [5.2, 3.08, 15.87], [2.22, 6.71, 16.06], [5.98, 0.48, 16.31], [6.21, 5.32, 16.44], [3.35, 1.87, 16.7], [0.38, 7.92, 16.89], [4.04, 0.0, 17.09], [1.08, 1.76, 17.29], [4.72, 7.81, 17.48], [1.87, 4.36, 17.73], [2.1, 9.21, 17.86], [5.85, 2.97, 18.12], [2.88, 6.6, 18.31], [6.54, 4.84, 18.51], [3.58, 3.08, 18.71], [0.61, 6.71, 18.9], [4.36, 0.48, 19.15], [4.58, 5.3, 19.27], [1.78, 1.94, 19.56], [5.37, 7.99, 19.7], [2.35, 0.01, 19.9], [6.1, 1.69, 20.14], [3.08, 7.85, 20.34], [0.26, 4.4, 20.6], [0.45, 9.27, 20.39], [4.28, 2.96, 21.01], [1.21, 6.7, 21.14], [4.91, 4.88, 21.29], [2.02, 3.06, 21.49], [5.52, 6.79, 21.71], [2.8, 0.62, 22.1], [2.97, 5.26, 22.12], [0.2, 1.83, 22.52], [3.63, 8.11, 22.55], [1.17, 0.3, 23.46], [4.55, 1.76, 23.04], [1.34, 8.06, 23.02], [5.27, 4.41, 23.3], [5.26, 9.3, 24.06], [2.82, 2.97, 24.12], [6.19, 6.93, 23.84], [3.44, 4.98, 24.16], [0.45, 3.41, 24.17], [3.93, 6.91, 24.39], [1.33, 5.48, 24.41], [3.23, 0.31, 38.02], [0.93, 8.35, 38.02], [5.39, 9.16, 36.79], [0.98, 1.1, 36.81], [0.97, 8.35, 35.43], [3.18, 0.31, 35.43], [0.97, 1.1, 34.1], [5.38, 9.17, 34.08], [3.18, 0.29, 32.74], [0.98, 8.36, 32.74], [5.38, 9.17, 31.39], [0.98, 1.1, 31.39], [0.98, 8.36, 30.02], [3.18, 0.3, 30.03], [0.98, 1.08, 28.81], [5.38, 9.17, 28.69], [3.15, 0.29, 27.33], [0.98, 8.34, 27.3], [5.36, 9.32, 25.91], [0.99, 1.04, 26.04], [5.43, 6.76, 38.02], [3.14, 5.12, 38.02], [0.98, 5.93, 36.79], [3.18, 7.55, 36.81], [3.18, 5.12, 35.43], [5.38, 6.76, 35.43], [3.18, 7.55, 34.1], [0.98, 5.94, 34.08], [5.38, 6.75, 32.74], [3.18, 5.14, 32.74], [0.97, 5.94, 31.39], [3.18, 7.55, 31.39], [3.18, 5.14, 30.04], [5.37, 6.76, 30.03], [3.18, 7.55, 28.71], [0.96, 5.94, 28.75], [5.38, 6.78, 27.31], [3.17, 5.17, 27.32], [1.0, 5.81, 26.21], [3.16, 7.67, 26.09], [1.02, 3.53, 38.02], [5.34, 1.89, 38.02], [3.18, 2.71, 36.79], [5.38, 4.33, 36.81], [5.38, 1.9, 35.43], [0.97, 3.53, 35.43], [5.38, 4.32, 34.1], [3.18, 2.71, 34.08], [0.97, 3.52, 32.74], [5.38, 1.91, 32.74], [3.18, 2.71, 31.39], [5.38, 4.33, 31.39], [5.39, 1.91, 30.02], [0.98, 3.51, 30.04], [5.4, 4.34, 28.77], [3.2, 2.72, 28.68], [0.97, 3.43, 27.32], [5.4, 1.86, 27.23], [3.11, 2.65, 26.04], [5.32, 4.31, 26.26]], "largest_force_eV_per_A": 0.024}, "notes_on_the_results": {"warnings": ["Ca₂SnO₄'s bare levels, and so the dipole, are those of its partly filled plane, and may be far from a real surface's. So may the line-up, where the crystals hardly bond."]}, "run_times": ["structure search with the learned potential PET-MAD and D3 (151 atoms): 536 s on 16 vCPUs (AMD EPYC).", "r²SCAN+rVV10 potentials and edges of a bulk crystal in our DFT code (14 atoms): 17 s on 16 vCPUs (Intel Xeon).", "HSE06 band edges of a bulk crystal in our DFT code (14 atoms): 13 s on 16 vCPUs (AMD EPYC).", "r²SCAN+rVV10 relaxation of a slab in our DFT code, 5 runs (60 to 151 atoms): 68 to 1,031 s each on 16 vCPUs (AMD EPYC, Intel Xeon).", "r²SCAN+rVV10 single point of a slab in our DFT code, 2 runs (151 atoms): 260 to 349 s each on 60 vCPUs (Intel Xeon).", "r²SCAN+rVV10 single point of a slab in our DFT code, 3 runs (60 to 91 atoms): 91 to 119 s each on 16 vCPUs (AMD EPYC, Intel Xeon)."]}